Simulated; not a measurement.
{"series": "Pairs of Mg on a site of Zr with a defect on a site of O in monoclinic ZrO2, at the charge -1", "what_changes": "the partner", "about": "These values are gathered from the members' own records, and the series may have further members that aren't given here. A pair of members is compared in the methods that have both. The methods disagree on it if two put it in opposite orders, each by more than any stated margin, and it's otherwise too close to tell if one is within that margin. Signs are counted likewise. A percentage is null where the mean size is within the margin. Agreement between methods doesn't show that they're right.", "quantities": [{"quantity": "the relaxation volume with the Fermi level tied to the valence band's edge, in Å³", "methods_and_checks": ["Plane-wave PAW DFT, from supercells' stresses, with each method on its own lattice. Against measurements, and as a share of their mean size, HSE06 missed the volumes of 12 dopants in Si, Ge, GaAs and diamond by 20% on average, the pressure shifts of 16 levels in Si, Ge, GaAs and InP by 19%, and the traceless dipoles of 6 defects in Si and diamond by 26%, with every clear sign right. Most of those levels' shifts are largely the band's own. No other host was checked, and so no oxide or nitride."], "members": [{"member": "Cl on a site of O", "HSE06": 7.5, "DD-r²SCAN": 7.5, "r²SCAN": 7.8}, {"member": "F on a site of O", "HSE06": -0.2, "DD-r²SCAN": 1.1, "r²SCAN": 0.9}, {"member": "a vacancy of O", "HSE06": -1.7, "DD-r²SCAN": 0.0, "r²SCAN": -0.1}], "agreement": {"margin": 0.7, "all methods": {"on_each_member's_sign": {"agree": 1, "disagree": 0, "too_close_to_tell": 2}, "on_each_pair's_order": {"agree": 3, "disagree": 0}}, "DD-r²SCAN against HSE06": {"on_each_member's_sign": {"agree": 1, "disagree": 0, "too_close_to_tell": 2}, "on_each_pair's_order": {"agree": 3, "disagree": 0}, "mean_difference": 1.0, "mean_absolute_difference_as_percent_of_the_mean_size": 31.9, "mean_absolute_difference_in_changes_between_members_as_percent_of_their_mean_size": 18.5}, "r²SCAN against HSE06": {"on_each_member's_sign": {"agree": 1, "disagree": 0, "too_close_to_tell": 2}, "on_each_pair's_order": {"agree": 3, "disagree": 0}, "mean_difference": 1.0, "mean_absolute_difference_as_percent_of_the_mean_size": 31.9, "mean_absolute_difference_in_changes_between_members_as_percent_of_their_mean_size": 14.1}}}]}